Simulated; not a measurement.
{"series": "Ordered monolayers: R = 11-hydroxyundecyl; bare AlN(10-10); 3.24 molecules per nm²", "what_changes": "the head", "about": "These values are gathered from the members' own records, and the series may have further members that aren't given here. A pair of members is compared in the methods that have both. The methods disagree on it if two put it in opposite orders, each by more than any stated margin, and it's otherwise too close to tell if one is within that margin. Signs are counted likewise. A percentage is null where the mean size is within the margin. Agreement between methods doesn't show that they're right.", "quantities": [{"quantity": "the energy of the equation, per molecule, in eV", "methods_and_checks": ["Plane-wave PAW DFT in VASP 6.6.1, at 0 K with no vibrations. rev-vdW-DF2 relaxed the structures, and r²SCAN+rVV10, optB88-vdW and BEEF-vdW are single points on those. These calculations missed our marks against measured monolayers, as their changes of work function are off by 69 to 87%, mostly too negative, and their energies are unchecked. A second, harder search of 55 random layers found a packing over 0.1 eV lower for 3 of them, by up to 0.3 eV (16%). It moved their changes of work function, which depend strongly on the packing, by about 0.14 eV (12%) on average, and by up to 1.6 eV."], "members": [{"member": "R–COOH → RCOO* + H*", "rev-vdW-DF2": -5.43, "r²SCAN+rVV10": -5.72, "optB88-vdW": -5.94, "BEEF-vdW": -5.13}, {"member": "R–PO(OH)₂ → RPO₃H* + H*", "note": "Protons moved as it relaxed. In each cell the molecules have given 2 to the face, where by the equation they give 1. The values are of the relaxed structure.", "rev-vdW-DF2": -7.35, "r²SCAN+rVV10": -7.75, "optB88-vdW": -7.9, "BEEF-vdW": -7.03}, {"member": "R–SH → RS* + H*", "rev-vdW-DF2": -3.89, "r²SCAN+rVV10": -4.04, "optB88-vdW": -4.29, "BEEF-vdW": -3.56}], "agreement": {"margin": 0.1, "all methods": {"on_each_member's_sign": {"agree": 3, "disagree": 0}, "on_each_pair's_order": {"agree": 3, "disagree": 0}}, "r²SCAN+rVV10 against rev-vdW-DF2": {"on_each_member's_sign": {"agree": 3, "disagree": 0}, "on_each_pair's_order": {"agree": 3, "disagree": 0}, "mean_difference": -0.28, "mean_absolute_difference_as_percent_of_the_mean_size": 5.0, "mean_absolute_difference_in_changes_between_members_as_percent_of_their_mean_size": 7.2}, "optB88-vdW against rev-vdW-DF2": {"on_each_member's_sign": {"agree": 3, "disagree": 0}, "on_each_pair's_order": {"agree": 3, "disagree": 0}, "mean_difference": -0.487, "mean_absolute_difference_as_percent_of_the_mean_size": 8.8, "mean_absolute_difference_in_changes_between_members_as_percent_of_their_mean_size": 4.3}, "BEEF-vdW against rev-vdW-DF2": {"on_each_member's_sign": {"agree": 3, "disagree": 0}, "on_each_pair's_order": {"agree": 3, "disagree": 0}, "mean_difference": 0.317, "mean_absolute_difference_as_percent_of_the_mean_size": 5.7, "mean_absolute_difference_in_changes_between_members_as_percent_of_their_mean_size": 0.9}}}, {"quantity": "the change of work function, in eV", "methods_and_checks": ["Plane-wave PAW DFT in VASP 6.6.1, at 0 K with no vibrations. rev-vdW-DF2 relaxed the structures, and r²SCAN+rVV10, optB88-vdW and BEEF-vdW are single points on those. These calculations missed our marks against measured monolayers, as their changes of work function are off by 69 to 87%, mostly too negative, and their energies are unchecked. A second, harder search of 55 random layers found a packing over 0.1 eV lower for 3 of them, by up to 0.3 eV (16%). It moved their changes of work function, which depend strongly on the packing, by about 0.14 eV (12%) on average, and by up to 1.6 eV."], "members": [{"member": "R–COOH → RCOO* + H*", "rev-vdW-DF2": -1.29, "r²SCAN+rVV10": -1.3, "optB88-vdW": -1.29, "BEEF-vdW": -1.2}, {"member": "R–PO(OH)₂ → RPO₃H* + H*", "note": "Protons moved as it relaxed. In each cell the molecules have given 2 to the face, where by the equation they give 1. The values are of the relaxed structure.", "rev-vdW-DF2": 1.24, "r²SCAN+rVV10": 1.36, "optB88-vdW": 1.26, "BEEF-vdW": 1.45}, {"member": "R–SH → RS* + H*", "rev-vdW-DF2": -1.72, "r²SCAN+rVV10": -1.7, "optB88-vdW": -1.71, "BEEF-vdW": -1.61}], "agreement": {"margin": 0.3, "all methods": {"on_each_member's_sign": {"agree": 3, "disagree": 0}, "on_each_pair's_order": {"agree": 3, "disagree": 0}}, "r²SCAN+rVV10 against rev-vdW-DF2": {"on_each_member's_sign": {"agree": 3, "disagree": 0}, "on_each_pair's_order": {"agree": 3, "disagree": 0}, "mean_difference": 0.0433, "mean_absolute_difference_as_percent_of_the_mean_size": 3.5, "mean_absolute_difference_in_changes_between_members_as_percent_of_their_mean_size": 4.4}, "optB88-vdW against rev-vdW-DF2": {"on_each_member's_sign": {"agree": 3, "disagree": 0}, "on_each_pair's_order": {"agree": 3, "disagree": 0}, "mean_difference": 0.01, "mean_absolute_difference_as_percent_of_the_mean_size": 0.7, "mean_absolute_difference_in_changes_between_members_as_percent_of_their_mean_size": 0.7}, "BEEF-vdW against rev-vdW-DF2": {"on_each_member's_sign": {"agree": 3, "disagree": 0}, "on_each_pair's_order": {"agree": 3, "disagree": 0}, "mean_difference": 0.137, "mean_absolute_difference_as_percent_of_the_mean_size": 9.6, "mean_absolute_difference_in_changes_between_members_as_percent_of_their_mean_size": 4.1}}}]}